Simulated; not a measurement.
{"formula": "Ra2PbHfO6", "space_group": "Fm-3m", "property": "effective masses", "method": {"name": "r²SCAN without spin–orbit coupling or phonons, as the bare bands' conductivity masses, averaged over each edge's carriers at 300 K", "program": "The DFT code and BoltzTraP2 26.3.1", "known_error": "In our tests against HSE06 with spin–orbit coupling, r²SCAN's mean masses were 8% off for the electrons of 12 semiconductors and 13% off for the holes of nine, which were mostly too light."}, "notes": ["The distance to the next band is the least at one k-point, among the states within 0.1 eV of the edge.", "Spin–orbit coupling on its heavy atoms can change the masses markedly.", "The remaining notes are on the crystal's structure and ground state.", "Nearly all the compounds of Ra from which the hull is built are copies of like elements' compounds, so a missing competing phase is likelier than usual.", "The gap in r²SCAN is typically 20 to 30% too narrow, by our tests."], "caution": "Some of these results are doubtful; see the notes after them.", "values": {"electron_mass_mₑ": 0.36, "electron_density_of_states_mass_mₑ": 0.49, "effective_density_of_conduction_states_at_300_K_per_cm3": 8.7e+18, "conduction_bottom_at": "Γ", "distance_to_the_next_conduction_band_eV": 3.31, "hole_mass_mₑ": 1.9, "hole_density_of_states_mass_mₑ": 11, "effective_density_of_valence_states_at_300_K_per_cm3": 9.1e+20, "valence_top_at": "Γ", "distance_to_the_next_valence_band_eV": 0.0}, "structure": {"cell": {"a": 8.54}, "sites": [["Ra", "8c", 0.25, 0.25, 0.25], ["Pb", "4a", 0, 0, 0], ["Hf", "4b", 0.5, 0.5, 0.5], ["O", "24e", 0.2558, 0, 0]], "relaxed_in": "r²SCAN", "starting_structure": "a guess, made by putting other elements into another crystal's structure, with its cell estimated from like compounds, by learned potentials and a fit to DFT's volumes"}, "ground_state": {"method": "r²SCAN", "program": "dft", "energy_above_hull_meV_per_atom": 0, "magnetic_order": "none"}, "notes_on_the_results": {"notes": ["Three bands meet at the valence top, to within 5 meV.", "HSE06 puts the valence top at L, so the holes' masses may differ from these.", "With spin–orbit coupling the valence top is at L, so the holes' masses may differ from these."]}, "run_times": {"this_property": ["r²SCAN single point with band energies, 3 runs (10 atoms, 4×4×4 k-mesh): from 4 s (bands at 1 k-point) to 21 s (bands at 112 k-points) on 4 vCPUs, summing to 35 s.", "r²SCAN single point with band energies, 4 runs (10 atoms, 4×4×4 k-mesh): from 9 s (bands at 247 k-points) to 15 s (bands at 320 k-points) on 16 vCPUs (Intel Xeon), summing to 49 s.", "BoltzTraP2, band interpolation and Boltzmann transport (10 atoms, 7 bands, 561 irreducible k-points): 16 s on 4 vCPUs (AMD EPYC).", "Together these used 16 vCPU-minutes."]}}